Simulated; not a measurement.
{"formula": "Sr3Si2B6O16", "space_group": "P-1", "property": "effective masses", "method": {"name": "r²SCAN without spin–orbit coupling or phonons, as the bare bands' conductivity masses, averaged over each edge's carriers at 300 K", "program": "The DFT code and BoltzTraP2 26.3.1", "known_error": "We have no test on bands as narrow as its holes', whose masses depend strongly on the functional, and whose real carriers often hop as small polarons, while in our tests the electrons' masses of 12 semiconductors were 8% off HSE06's."}, "notes": ["A carrier's mass is the harmonic mean over directions.", "The distance to the next band is the least at one k-point, among the states within 0.1 eV of the edge.", "Coordinates of k are in the reciprocal axes of the conventional cell.", "The remaining notes are on the crystal's structure and ground state.", "The gap in r²SCAN is typically 20 to 30% too narrow, by our tests."], "structure": {"cell": {"a": 4.943, "b": 7.312, "c": 8.329, "alpha": 76.55, "beta": 77.62, "gamma": 89.26}, "sites": [["Sr", "1a", 0, 0, 0], ["Sr", "2i", 0.0981, 0.5931, 0.7495], ["Si", "2i", 0.2894, 0.1855, 0.5538], ["B", "2i", 0.2775, 0.7434, 0.3068], ["B", "2i", 0.4667, 0.0867, 0.246], ["B", "2i", 0.4659, 0.3121, 0.9624], ["O", "2i", 0.0243, 0.3008, 0.6222], ["O", "2i", 0.1903, 0.3229, 0.9865], ["O", "2i", 0.2757, 0.1775, 0.363], ["O", "2i", 0.2866, 0.9794, 0.6822], ["O", "2i", 0.3332, 0.9352, 0.2039], ["O", "2i", 0.3628, 0.6109, 0.1963], ["O", "2i", 0.403, 0.7723, 0.909], ["O", "2i", 0.4226, 0.7069, 0.4483]], "relaxed_in": "r²SCAN", "starting_structure": "a guess, made by putting other elements into another crystal's structure, and relaxing or resizing it with learned potentials"}, "values": {"electron_mass_mₑ": 0.54, "electron_masses_by_direction_mₑ": {"at 9° from [10−1]": 0.49, "at 20° from [111]": 0.56, "at 22° from [1−10]": 0.59}, "electron_density_of_states_mass_mₑ": 0.54, "effective_density_of_conduction_states_at_300_K_per_cm3": 9.8e+18, "conduction_bottom_at": "Γ", "distance_to_the_next_conduction_band_eV": 0.42, "hole_mass_mₑ": 8.8, "hole_masses_by_direction_mₑ": {"at 17° from [10−1]": 4.7, "at 16° from [101]": 13, "at 11° from the normal to the ac plane": 20}, "hole_density_of_states_mass_mₑ": 11, "effective_density_of_valence_states_at_300_K_per_cm3": 9.5e+20, "valence_top_at": "near k = (−0.4, 0.06, 0.2)", "distance_to_the_next_valence_band_eV": 0.01}, "ground_state": {"method": "r²SCAN", "program": "dft", "energy_above_hull_meV_per_atom": 0, "magnetic_order": "none"}, "run_times": {"this_property": ["r²SCAN single point with band energies, 6 runs (27 atoms, 40 k-points): from 7 s (bands at 1 k-point) to 30 s (bands at 320 k-points) on 16 vCPUs (AMD EPYC), summing to 1.7 min.", "BoltzTraP2, band interpolation and Boltzmann transport (27 atoms, 5 bands, 592 irreducible k-points): 11 s on 4 vCPUs (AMD EPYC).", "Together these used 28 vCPU-minutes."]}}